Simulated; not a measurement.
{"material": "P4/mmm NbRu(101) on Pm-3m Ca₃PN(100)", "family": "metals on semiconductors and insulators", "design": {"substrate": "Ca3PN", "film": "NbRu", "fit": 1}, "method": "One abrupt interface between two stoichiometric slabs in vacuum, at 0 K, with the film strained to the substrate. Indices are on the axes of each space group's standard setting. Each crystal was relaxed beforehand in r²SCAN+rVV10 in VASP. The learned potential PET-MAD ranked its faces and endings, and with D3 chose the arrangement, and but for magnetic metals and some other magnets set the film's thinning and inner displacements and each slab's far face, which DFT holds as they are. r²SCAN+rVV10 in our DFT code (PAW, 480 eV, dipole correction) relaxed up to 6 Å on each side of the interface, and the same atoms of each slab alone, for up to three pairs of endings. The values are those of the pair with the highest work of separation less the cost of its two cuts, which is the potential's less what the bare slabs gain in DFT. Band edges are those of the unstrained bulk crystals in HSE06, plus any spin–orbit shift from r²SCAN in VASP, lined up by the atoms' potentials in each slab's middle, and followed to the interface along any field there.", "check_against_measurements": {"summary": "The barriers were compared with published measurements on 249 pairs, whatever face was measured and with a pair's two barriers related by its measured gap, and were 0.45 eV off for electrons and 0.53 for holes (root mean square), with the largest misses on wide gaps. Their differences between two substrates under one metal beat predicting none, though for electrons only narrowly without the gaps of over 5 eV, but those between two metals on one substrate didn't: they were 0.44 eV off against 0.38, though 70% of those measured at 0.2 eV or more had the right sign. The works were compared with those of 62 pairs, mostly from liquid drops on ceramics or glass and then raised by 28% (the median by which the solid metals' calculated surface energies exceed their liquids' measured surface tensions), and were 0.76 J/m² too high on average, most of all on nitrides, SiC and diamond, and their differences were worse than predicting none (1.04 against 0.54 J/m²). The dipole is unchecked. Where two metals' barriers were calculated to differ by 0.65 eV or more, the measured difference was typically a third of that, so a ranking of metals is the calculation's, and may not hold in real contacts. The 25 electron barriers that were calculated at 0.6 eV or less, with 1.5 eV or more for holes, were 0.5 eV too low on average. About a fifth of the library was added after this comparison: most of its magnets, ordered alloys and semimetals, every crystal of over 24 atoms, and those with Pr, Nd or a noble gas. Eleven electron barriers with those metals, seven of them Cr's, were then 0.77 eV off, or 0.43 without Cr on BN, which was 2.2 eV too low. Three more were stopped unfinished.", "properties": {"electron barrier": {"bar": "missed, with an error in a change of substrate of 0.63 eV, against a bar of 0.40 and 1.31 for predicting no change", "least_change_taken_as_resolved": "0.65 eV"}, "hole barrier": {"bar": "missed, with an error in a change of substrate of 0.80 eV, against a bar of 0.40 and 1.71 for predicting no change", "least_change_taken_as_resolved": "0.8 eV"}}, "failed": {"a barrier's change between two metals on one substrate": "an error of 0.44 eV, against a bar of 0.40 and 0.38 for predicting no change", "work of separation": "an error in a change of 1.04 J/m², against a bar of 0.45 and 0.54 for predicting no change"}}, "known_limit": "Against measurements of liquid metals on crystals with a gap, this method's works of separation did worse than predicting no change. They are those of ideal, clean faces, and can be many times the measured ones, above all on diamond, SiC and nitrides.", "warnings": ["Nothing tests how far the two crystals would react in time, or whether this interface could be grown. Other faces, endings or oxygen contents can give very different values."], "caution": "Some of these results are doubtful; see the notes after them.", "substrate": {"formula": "Ca3PN", "space_group": "Pm-3m", "lattice_lengths_A": [4.697, 4.697, 4.697], "face": "(100)", "cells_in_the_ending": 2, "outer_planes_before_relaxing": "Ca₂N, Ca₂P₂ at 2.3 Å", "on_the_relaxed_bare_face": "each element's outermost atom lies at a depth of 0.0 Å for Ca, 0.1 Å for N and 2.3 Å for P", "hse06_gap_eV": 1.62, "r2scan_rvv10_gap_without_spin_orbit_coupling_eV": 1.11, "spin_orbit_coupling_included": false, "bare_ionisation_energy_eV": 2.82, "bare_electron_affinity_eV": 1.2}, "film": {"formula": "NbRu", "space_group": "P4/mmm", "lattice_lengths_A": [3.039, 3.039, 3.399], "face": "(101)", "cells_in_the_ending": 1, "outer_planes_before_relaxing": "NbRu, NbRu at 2.3 Å", "on_the_relaxed_bare_face": "each element's outermost atom lies at a depth of 0.0 Å for Nb and 0.2 Å for Ru", "note": "The lattice lengths are the unstrained crystal's, and the bare levels the strained film's.", "bare_work_function_eV": 4.46}, "fit": "3 cells of NbRu(101) on 2 of Ca₃PN(100), with [10-1] along [001], in 44.1 Å² and 86 atoms; the film is strained by +3.1% and +3.0% in the plane and −4.0% along its normal", "values": {"electron_barrier_eV": 1.04, "hole_barrier_eV": 0.58, "work_of_separation_J_per_m2": 2.39, "shortest_distance_across_A": 2.09, "interface_dipole_eV": 2.22}, "standard_errors": {}, "definitions": {"electron_barrier_eV": "The substrate's conduction edge less the Fermi level.", "hole_barrier_eV": "The Fermi level less the substrate's valence edge.", "work_of_separation_J_per_m2": "The energy to part the interface into two relaxed slabs, with the film still strained.", "shortest_distance_across_A": "The shortest distance between an atom of the substrate and one of the film.", "interface_dipole_eV": "How far joining raises the film's levels against the substrate's, from where a common vacuum level puts them."}, "search": ["the learned potential PET-MAD, with D3's dispersion, relaxed 32 placings of 2 pairs of endings, and has a work of separation of 2.54 J/m² for this one", "Ca₃PN(100) is made neutral by a partly filled outer plane, and ends, before relaxing and in 2 cells of its face, in Ca₂N, Ca₂P₂ at 2.3 Å", "NbRu ends, before relaxing and in one cell of its face, in NbRu, NbRu at 2.3 Å"], "other_endings": ["in the same DFT with Ca₃PN ending in CaP, Ca₄N₂ at 2.3 Å, which ranks 0.63 J/m² behind: electron barrier 1.33 eV, hole barrier 0.29 eV, dipole +1.33 eV and work of separation 1.81 J/m², with a bare ionisation energy of 3.41 eV for Ca₃PN and Ru–P nearest across (its joined cell's furthest atom, of Ca, moved 0.99 Å; less sure, for charge in r²SCAN's own bands)"], "bonding": "shortest distance across 2.09 Å (Ru–N, the film's atom first); contacts within 1.17 times their covalent radii and 0.7 Å of both atoms' shortest: Ru–N 2.3 per nm² at 2.09 Å, Nb–N 4.5 per nm² at 2.09–2.10 Å, Ru–Ca 4.5 per nm² at 2.83 Å", "structure": {"cell_A": [[0.0, 4.697, 0.0], [-9.395, 0.0, 0.0], [0.0, 0.0, 50.4]], "symbols": "Ca Ca N Ca P Ca P Ca Ca N Ca Ca N Ca P Ca P Ca Ca N Ca Ca N Ca P Ca P Ca Ca N Ca Ca N Ca P Ca P Ca Ca N Ca Ca N Ca P Ca P Ca Ca N Nb Ru Nb Ru Nb Ru Nb Ru Nb Ru Nb Ru Nb Ru Nb Ru Nb Ru Nb Ru Nb Ru Nb Ru Nb Ru Nb Ru Nb Ru Nb Ru Nb Ru Nb Ru", "substrate_atoms": 50, "positions_from_the_learned_potential_A": [[-0.34, 2.35, 7.34], [-3.04, 4.7, 6.88], [-2.44, 2.34, 6.98], [-3.01, 2.35, 9.17], [-9.22, 0.0, 9.15], [-6.71, 2.35, 9.17], [-4.73, 4.69, 9.45], [-0.01, 2.35, 11.26], [-2.28, 4.69, 11.44], [-2.36, 2.35, 11.48], [-4.7, 2.34, 11.74], [-7.08, 4.7, 11.46], [-7.02, 2.35, 11.43], [-2.35, 2.35, 13.81], [0.0, 0.0, 13.81], [-7.05, 2.35, 13.81], [-4.7, 0.0, 13.81], [0.0, 2.35, 16.16], [-2.35, 0.0, 16.16], [-2.35, 2.35, 16.16], [-4.7, 2.35, 16.16], [-7.05, 0.0, 16.16], [-7.05, 2.35, 16.16], [-2.35, 2.35, 18.51], [0.0, 0.0, 18.51], [-7.05, 2.35, 18.51], [-4.7, 0.0, 18.51], [0.0, 2.35, 20.86], [-2.35, 0.0, 20.86], [-2.35, 2.35, 20.86], [-4.7, 2.35, 20.86], [-7.05, 0.0, 20.86], [-7.05, 2.35, 20.86], [-2.35, 2.35, 23.21], [0.0, 0.0, 23.21], [-7.05, 2.35, 23.21], [-4.7, 0.0, 23.21], [-0.0, 2.34, 25.54], [-2.34, 0.0, 25.56], [-2.35, 2.35, 25.63], [-4.69, 2.34, 25.53], [-7.04, 4.69, 25.52], [-7.04, 2.34, 25.59], [-2.36, 2.38, 27.96], [-9.36, 4.69, 27.52], [-7.04, 2.34, 27.88], [-4.72, 4.69, 27.52], [-5.07, 0.12, 30.25], [-9.07, 0.1, 30.26], [-7.08, 1.4, 31.35], [-5.52, 0.08, 43.52], [-7.08, 2.44, 43.34], [-5.52, 2.43, 41.34], [-7.09, 0.09, 41.37], [-5.52, 0.03, 39.14], [-7.09, 2.38, 39.14], [-5.52, 2.32, 37.0], [-7.08, 4.67, 36.96], [-5.5, 4.65, 34.77], [-7.09, 2.3, 34.8], [-5.6, 2.3, 32.5], [-7.08, 4.5, 32.74], [-8.65, 0.08, 43.52], [-0.82, 2.44, 43.34], [-8.65, 2.43, 41.34], [-0.82, 0.09, 41.37], [-8.65, 0.03, 39.14], [-0.82, 2.38, 39.14], [-8.65, 2.32, 37.0], [-0.82, 4.65, 36.96], [-8.66, 4.64, 34.77], [-0.84, 2.28, 34.79], [-8.57, 2.29, 32.5], [-0.85, 4.62, 32.79], [-2.39, 0.08, 43.52], [-3.95, 2.44, 43.34], [-2.39, 2.43, 41.34], [-3.95, 0.09, 41.37], [-2.39, 0.03, 39.14], [-3.95, 2.38, 39.14], [-2.39, 2.31, 37.0], [-3.95, 4.65, 36.96], [-2.38, 4.63, 34.77], [-3.93, 2.29, 34.79], [-2.39, 2.28, 32.47], [-3.92, 4.63, 32.8]], "relaxed_positions_A": [[-0.34, 2.35, 7.34], [-3.04, 4.7, 6.88], [-2.44, 2.34, 6.98], [-3.01, 2.35, 9.17], [-9.22, 0.0, 9.15], [-6.71, 2.35, 9.17], [-4.73, 4.69, 9.45], [-0.01, 2.35, 11.26], [-2.28, 4.69, 11.44], [-2.36, 2.35, 11.48], [-4.7, 2.34, 11.74], [-7.08, 4.7, 11.46], [-7.02, 2.35, 11.43], [-2.35, 2.35, 13.81], [0.0, 0.0, 13.81], [-7.05, 2.35, 13.81], [-4.7, 0.0, 13.81], [0.0, 2.35, 16.16], [-2.35, 0.0, 16.16], [-2.35, 2.35, 16.16], [-4.7, 2.35, 16.16], [-7.05, 0.0, 16.16], [-7.05, 2.35, 16.16], [-2.35, 2.35, 18.51], [0.0, 0.0, 18.51], [-7.05, 2.35, 18.51], [-4.7, 0.0, 18.51], [0.0, 2.35, 20.86], [-2.35, 0.0, 20.86], [-2.35, 2.35, 20.86], [-4.7, 2.35, 20.86], [-7.05, 0.0, 20.86], [-7.05, 2.35, 20.86], [-2.35, 2.35, 23.21], [0.0, 0.0, 23.21], [-7.05, 2.35, 23.21], [-4.7, 0.0, 23.21], [-0.01, 2.35, 25.54], [-2.35, 0.01, 25.56], [-2.35, 2.35, 25.64], [-4.7, 2.35, 25.54], [-7.05, 4.7, 25.52], [-7.05, 2.35, 25.59], [-2.35, 2.38, 27.94], [-9.37, 4.69, 27.55], [-7.05, 2.35, 27.85], [-4.73, 4.69, 27.55], [-5.11, 0.1, 30.28], [-9.02, 0.1, 30.28], [-7.07, 1.33, 31.41], [-5.51, 0.6, 43.58], [-7.07, 2.97, 43.4], [-5.5, 2.95, 41.4], [-7.07, 0.61, 41.43], [-5.51, 0.55, 39.2], [-7.07, 2.9, 39.2], [-5.5, 2.3, 37.13], [-7.07, 4.62, 36.91], [-5.49, 4.6, 34.85], [-7.07, 2.24, 34.81], [-5.6, 2.27, 32.57], [-7.07, 4.46, 32.79], [-8.64, 0.6, 43.58], [-0.8, 2.97, 43.4], [-8.64, 2.95, 41.4], [-0.81, 0.61, 41.43], [-8.64, 0.55, 39.2], [-0.81, 2.9, 39.2], [-8.65, 2.3, 37.13], [-0.81, 4.61, 36.92], [-8.65, 4.6, 34.85], [-0.83, 2.23, 34.79], [-8.54, 2.27, 32.57], [-0.83, 4.61, 32.83], [-2.37, 0.6, 43.58], [-3.93, 2.97, 43.4], [-2.37, 2.95, 41.4], [-3.94, 0.61, 41.43], [-2.37, 0.55, 39.2], [-3.94, 2.9, 39.2], [-2.37, 2.28, 37.13], [-3.94, 4.61, 36.92], [-2.37, 4.58, 34.86], [-3.91, 2.23, 34.79], [-2.37, 2.27, 32.61], [-3.91, 4.61, 32.83]], "largest_force_eV_per_A": 0.051}, "notes_on_the_results": {"warnings": ["Ca₃PN's bare levels, and so the dipole, are those of its partly filled plane, and may be far from a real surface's. So may the line-up, where the crystals hardly bond.", "The joined cell has rearranged, moving an atom of Ca in Ca₃PN by 2.3 Å, and another search could end elsewhere.", "The crystals have begun to react or mix, and the values include that. These atoms have lost at least half of their shortest bonds to their own crystal, and are bonded to the other: 1 Ca of Ca₃PN (from N to Ru) and 1 N of Ca₃PN (from Ca to Ru)."]}, "run_times": ["structure search with the learned potential PET-MAD and D3 (86 atoms): 203 s on 16 vCPUs (AMD EPYC).", "r²SCAN+rVV10 potentials and edges of a bulk crystal in our DFT code (5 atoms): 4 s on 16 vCPUs (AMD EPYC).", "HSE06 band edges of a bulk crystal in our DFT code (5 atoms): 7 s on 16 vCPUs (AMD EPYC).", "r²SCAN+rVV10 relaxation of a slab in our DFT code, 5 runs (36 to 86 atoms): 74 to 823 s each on 16 vCPUs (AMD EPYC, Intel Xeon).", "r²SCAN+rVV10 single point of a slab in our DFT code, 5 runs (36 to 86 atoms): 82 to 753 s each on 16 vCPUs (Intel Xeon)."]}